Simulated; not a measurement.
{"series": "Adsorption of compounds of Hf on Si(100)-(2×1), with one NH₂ and one H on each dimer, and every NH₂ on the same side of the row", "what_changes": "the ligands", "about": "These values are gathered from the members' own records, and the series may have further members that aren't given here. A pair of members is compared in the methods that have both. The methods disagree on it if two put it in opposite orders, each by more than any stated margin, and it's otherwise too close to tell if one is within that margin. Signs are counted likewise. A percentage is null where the mean size is within the margin. Agreement between methods doesn't show that they're right.", "quantities": [{"quantity": "adsorption energy, in eV", "methods_and_checks": ["Plane-wave PAW DFT, with one adsorbate in a periodic slab's cell. A learned potential proposed the poses, r²SCAN+rVV10 relaxed the best, and the other functionals took its lowest structure, which they relaxed again on metals and left as it was elsewhere, so another form may be lower in them. Each value is for the lowest structure found in which the adsorbate stays whole, counted from the clean slab and the free adsorbate, and is negative for binding. A member that reacted in every start, or in effect in its lowest structure, is missing. Reactions weren't searched for and no barrier was calculated, so a member with no remark on a lower product may be only metastable too. Members can also differ in their cell, as each one's coverage shows, and unlike surfaces in their slab's thickness and in how fully they're ended."], "members": [{"member": "HfCl4", "note": "0.8 per nm²; Hf bonded to the surface's N at 2.41 Å; its class is unchecked against measurements", "r²SCAN+rVV10": -1.83, "rev-vdW-DF2": -1.6, "RPBE-D3": -1.55, "HSE06-D3": -2.0, "ωB97M-V": -2.06}, {"member": "HfCp(NMe2)3", "note": "0.8 per nm²; hydrogen-bonded; its class is unchecked against measurements", "r²SCAN+rVV10": -0.77, "rev-vdW-DF2": -0.67, "RPBE-D3": -0.74, "HSE06-D3": -0.82, "ωB97M-V": -0.87}, {"member": "Hf(NEtMe)4", "note": "0.4 per nm²; Hf bonded to the surface's N at 2.58 Å, hydrogen-bonded; its class is unchecked against measurements", "r²SCAN+rVV10": -0.92, "rev-vdW-DF2": -0.79, "RPBE-D3": -0.84, "HSE06-D3": -0.97, "ωB97M-V": -1.03}], "agreement": {"margin": 0.05, "all methods": {"on_each_member's_sign": {"agree": 3, "disagree": 0}, "on_each_pair's_order": {"agree": 3, "disagree": 0}}, "rev-vdW-DF2 against r²SCAN+rVV10": {"on_each_member's_sign": {"agree": 3, "disagree": 0}, "on_each_pair's_order": {"agree": 3, "disagree": 0}, "mean_difference": 0.153, "mean_absolute_difference_as_percent_of_the_mean_size": 13.1, "mean_absolute_difference_in_changes_between_members_as_percent_of_their_mean_size": 12.3}, "RPBE-D3 against r²SCAN+rVV10": {"on_each_member's_sign": {"agree": 3, "disagree": 0}, "on_each_pair's_order": {"agree": 3, "disagree": 0}, "mean_difference": 0.13, "mean_absolute_difference_as_percent_of_the_mean_size": 11.1, "mean_absolute_difference_in_changes_between_members_as_percent_of_their_mean_size": 23.6}, "HSE06-D3 against r²SCAN+rVV10": {"on_each_member's_sign": {"agree": 3, "disagree": 0}, "on_each_pair's_order": {"agree": 3, "disagree": 0}, "mean_difference": -0.09, "mean_absolute_difference_as_percent_of_the_mean_size": 7.7, "mean_absolute_difference_in_changes_between_members_as_percent_of_their_mean_size": 11.3}, "ωB97M-V against r²SCAN+rVV10": {"on_each_member's_sign": {"agree": 3, "disagree": 0}, "on_each_pair's_order": {"agree": 3, "disagree": 0}, "mean_difference": -0.147, "mean_absolute_difference_as_percent_of_the_mean_size": 12.5, "mean_absolute_difference_in_changes_between_members_as_percent_of_their_mean_size": 12.3}}}]}